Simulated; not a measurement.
{"property": "cleavage with guests", "host": "Mo", "host_structure": "bcc", "plane": "(1 0 0)", "guest": "Rh on Mo sites", "coverage": "2.52 per nm², which is 1 in 4 of the plane's own cells", "series": ["The cleavage of bcc Mo on (1 0 0), with guests on Mo sites, 1 in 4 cells", "The cleavage of bcc Mo on (1 0 0), with Rh on Mo sites"], "definition": "The guests lie in an ordered sheet at the cut. The work of separation is the energy to part the crystal at a cut, per unit area, and so is the sum of the two new faces' energies. The rigid one moves the two sides apart with no atom relaxed, and the traction is its slope with the opening. The relaxed work's change for each guest is the guest's energy on the new face less that in the crystal, which is the segregation energy in Rice and Wang's theory of embrittlement. A negative one weakens the crystal. The number of guests is fixed, as in a fast fracture, and every cell is neutral. The relaxed work takes them from their lowest form in the crystal to their lowest on a face, and the rigid one parts the crystal as it has relaxed around them. The rigid values are those of one cut. The cut one layer further along, or one that leaves the guests on the other half, can be weaker. Other defects of the same atoms in the crystal, such as an interstitial guest beside a vacancy, weren't searched, and may be lower. The z axis is the plane's normal, so a slab's upper face is (1 0 0).", "method": "r²SCAN in VASP 6.6.1 (a patched build), on 40 sites that are 15.8 Å thick, in a cell of 6.30 × 6.30 Å, with about 12.5 Å of vacuum once they're apart. The learned potential PET-MAD ranked the plane's cuts, of which r²SCAN's lowest was taken, and searched the clean faces for a reconstruction in this cell. It then relaxed the guest from the faces' outermost Mo sites, and from each sort of Mo site in the crystal, in 22 relaxations. r²SCAN relaxed the lowest forms, and every value and structure here is DFT's. In the crystal the plane's lattice and the cell's lean were held, and its height relaxed on the coarser mesh, so the traction at no opening isn't quite zero. Moments were tried with the guest in the crystal and on a face. In the guest's relaxations, the host's own atoms were given moments only on a face whose clean form has some. Proposed forms in which a layer peels off, or a whole dense plane of a clean face slides onto other sites, were left out, since in a metastable crystal they begin another phase. The slab's middle, with 8 of its atoms, was held as in the crystal. The rest was relaxed on 18 k-points, and the energy is on 49 k-points, with Methfessel–Paxton smearing of 0.16 eV and, where its faces differ, a dipole correction. A relaxation had that only if the slab has a gap and its two vacuum levels differ by over 1 eV. The closed cell has the same points in the plane, and its cut was opened by lengthening its third vector, with fewer points along that as it opens, which can move the curve's tail by up to 3% of the work. All values are from plane waves to 600 eV and the PAW datasets Mo_sv_GW and Rh_sv_GW. Stresses were corrected for the basis's Pulay stress. Moments, parallel on each face, were tried on any d elements among the atoms that lose bonds. A magnetic state is given if it's over 4 meV lower, so where moments are just setting in, a traction can be too high by a few per cent of the peak. PBEsol, RPBE and r²SCAN+rVV10 repeated the key energies, and the traction at r²SCAN's peak, as single points on its structures, strained to their own lattices, but for r²SCAN+rVV10, which is on r²SCAN's. The other functionals had the starting moments of r²SCAN's magnetic states, and tried no others. Bader's charges are from critic2. Neighbours are listed out to 3.33 Å, or to 1.22 times the nearest one's distance if that is more, and gaps are those on the k-mesh. There is no spin–orbit coupling, zero-point motion or temperature.", "known_errors": "On the cases calculated so far, the main method missed its check against published measurements, most of them taken from abstracts or at second hand: against solutes' measured enthalpies of segregation to elements' surfaces, the sign was right in 63 of 69. The size was off by 85% (0.33 eV) at the median of 30, and typically 1.7 times the measured one, and the order was right in 87% of the pairs whose measurements differ by over 30%. In a few tests, a finer k-mesh, a thicker slab or single points in a second code, our DFT code, moved a guest's change in the relaxed work by about 0.01 eV, or under 1% of its cell's work. A harder search of 9 random cases moved none by over 0.01 eV. Those forms are included, but a face, or a guest on a site, may have a lower one too. The changes in the rigid work and the traction depend far more on the guest's form, and on how it lies to the cut: with N in AlN, two equally low forms give the first as 0.0 and −1.0 eV. ", "doubts": ["Some of these results are doubtful; see the notes after them."], "change_in_the_relaxed_work_eV_per_guest": {"r2SCAN": -1.9, "PBEsol": -1.86, "RPBE": -1.85, "r2SCAN+rVV10": -1.89}, "agreement_on_that_change": "The methods agree on the sign. They span 0.05 eV, or 3% of their mean size.", "change_in_the_relaxed_work_percent": {"r2SCAN": -11.2, "PBEsol": -10.7, "RPBE": -12.3, "r2SCAN+rVV10": -10.2}, "change_in_the_rigid_work_eV_per_guest": {"r2SCAN": -1.92, "PBEsol": -1.8, "RPBE": -1.88, "r2SCAN+rVV10": -1.91}, "change_in_the_peak_traction_percent": {"r2SCAN": -10.1, "PBEsol": -8.6, "RPBE": -10.4, "r2SCAN+rVV10": -9.6}, "agreement_on_the_traction's_change": "The methods agree on the sign. They span 1.8 percentage points, or 19% of their mean size.", "relaxed_work_of_separation_J_per_m2": {"with_guests": {"r2SCAN": 6.04, "PBEsol": 6.32, "RPBE": 5.22, "r2SCAN+rVV10": 6.72}, "clean": {"r2SCAN": 6.81, "PBEsol": 7.08, "RPBE": 5.96, "r2SCAN+rVV10": 7.48}}, "peak_traction_GPa": {"with_guests": {"r2SCAN": 38.6, "PBEsol": 38.6, "RPBE": 33.3, "r2SCAN+rVV10": 40.3}, "clean": {"r2SCAN": 42.9, "PBEsol": 42.2, "RPBE": 37.1, "r2SCAN+rVV10": 44.6}}, "cut": {"bonds_broken_in_the_cell": "16 Mo–Mo of 2.73 Å, 8 Mo–Mo of 3.15 Å", "outermost_atoms": "4 Mo on both faces", "gap_between_its_atomic_planes_ang": 1.58}, "perfect_crystal_r2SCAN": {"space_group": "Im-3m (229)", "conventional_cell_to_which_the_indices_refer": {"a_ang": 3.151}, "atoms": [{"element": "Mo", "neighbours_ang": "8 Mo at 2.729, 6 Mo at 3.151", "bader_charge_e": 0.0}]}, "guest_in_the_crystal_r2SCAN": {"distance_from_the_cut's_middle_ang": 0.79, "neighbours_ang": "8 Mo at 2.763, 2 Mo at 3.084, 4 Mo at 3.151", "bader_charge_e": -0.95, "expansion_along_the_normal_ang": -0.03, "starts_on_the_coarser_mesh": [{"start": "one of the search's", "ended": "as the one given"}], "structure": {"cell_ang": [[6.303, 0.0, 0.0], [0.0, 6.303, 0.0], [0.0, 0.0, 15.727]], "atoms_ang": ["Mo 1.551 -1.551 0.799", "Mo 3.151 -3.151 2.298", "Mo 4.726 -4.726 3.926", "Mo 6.303 -6.303 5.510", "Mo 7.879 -7.879 7.077", "Mo 9.454 -9.454 8.668", "Mo 11.029 -11.029 10.228", "Mo 12.606 -12.606 11.772", "Mo 14.157 -14.157 13.356", "Mo 1.551 1.551 0.799", "Mo 3.151 0.000 2.355", "Mo 4.726 -1.577 3.926", "Mo 6.303 -3.151 5.505", "Mo 7.879 -4.726 7.077", "Mo 9.454 -6.303 8.649", "Mo 11.029 -7.880 10.228", "Mo 12.606 -9.454 11.800", "Mo 14.157 -11.055 13.356", "Mo 15.757 -12.606 14.941", "Mo 4.752 -1.551 0.799", "Mo 6.303 -3.151 2.355", "Mo 7.880 -4.726 3.926", "Mo 9.454 -6.303 5.505", "Mo 11.029 -7.879 7.077", "Mo 12.606 -9.454 8.649", "Mo 14.183 -11.029 10.228", "Mo 15.757 -12.606 11.800", "Mo 17.357 -14.157 13.356", "Mo 18.908 -15.757 14.941", "Mo 4.752 1.551 0.799", "Mo 6.303 0.000 2.383", "Mo 7.880 -1.577 3.926", "Mo 9.454 -3.151 5.487", "Mo 11.029 -4.726 7.077", "Mo 12.606 -6.303 8.645", "Mo 14.183 -7.880 10.228", "Mo 15.757 -9.454 11.857", "Mo 17.357 -11.055 13.356", "Mo 18.908 -12.606 14.941", "Rh 15.757 -15.757 14.941"]}}, "guest_on_a_face_r2SCAN": {"face": "upper", "height_over_the_host's_outermost_atom_ang": -0.05, "neighbours_ang": "4 Mo at 2.612, 1 Mo at 2.917, 2 Mo at 3.145, 2 Mo at 3.159", "bader_charge_e": -0.83, "work_function_eV": {"upper_face": 3.81, "lower_face": 3.96}, "starts_on_the_coarser_mesh": [{"start": "one of the search's", "ended": "as the one given"}], "structure": {"cell_ang": [[6.303, 0.0, 0.0], [0.0, 6.303, 0.0], [0.0, 0.0, 26.7]], "atoms_ang": ["Mo 1.741 -1.405 6.368", "Mo 3.142 -3.161 7.795", "Mo 4.730 -4.723 9.408", "Mo 6.303 -6.302 10.967", "Mo 7.879 -7.879 12.553", "Mo 9.454 -9.454 14.128", "Mo 11.027 -11.030 15.731", "Mo 12.605 -12.607 17.242", "Mo 14.155 -14.152 18.905", "Mo 1.410 1.410 6.369", "Mo 3.162 0.009 7.795", "Mo 4.724 -1.579 9.408", "Mo 6.303 -3.150 10.962", "Mo 7.879 -4.727 12.553", "Mo 9.454 -6.303 14.128", "Mo 11.028 -7.880 15.732", "Mo 12.606 -9.454 17.265", "Mo 14.152 -11.059 18.908", "Mo 15.761 -12.599 20.250", "Mo 4.558 -1.745 6.369", "Mo 6.312 -3.141 7.795", "Mo 7.877 -4.729 9.408", "Mo 9.456 -6.303 10.962", "Mo 11.030 -7.879 12.553", "Mo 12.606 -9.454 14.128", "Mo 14.184 -11.028 15.733", "Mo 15.757 -12.606 17.265", "Mo 17.359 -14.155 18.905", "Mo 18.915 -15.753 20.250", "Mo 4.898 1.741 6.368", "Mo 6.296 -0.007 7.801", "Mo 7.883 -1.573 9.408", "Mo 9.454 -3.152 10.958", "Mo 11.030 -4.727 12.553", "Mo 12.606 -6.303 14.128", "Mo 14.182 -7.881 15.731", "Mo 15.756 -9.455 17.285", "Mo 17.362 -11.056 18.905", "Mo 18.899 -12.615 20.252", "Rh 15.757 -15.757 20.202"]}}, "clean_slab_r2SCAN": {"work_function_eV": 3.97, "largest_move_from_the_crystal's_sites_ang": 0.27, "gain_over_the_plane's_own_cell_by_reconstructing_J_per_m2": 0.15}, "rigid_opening_with_guests_r2SCAN": {"columns": ["opening_ang", "energy_J_per_m2", "traction_GPa", "largest_moment_muB"], "rows": ["0 | 0.0 | 0.26 | –", "0.25 | 0.356 | 26.5 | –", "0.45 | 0.989 | 35.6 | –", "0.65 | 1.74 | 38.6 | –", "0.9 | 2.688 | 36.4 | –", "1.4 | 4.272 | 26.4 | –", "2.2 | 5.729 | 11.8 | 0.62", "apart | 6.798 | – | 0.69"]}, "rigid_opening_clean_r2SCAN": {"columns": ["opening_ang", "energy_J_per_m2", "traction_GPa", "largest_moment_muB"], "rows": ["0 | 0.0 | -0.46 | –", "0.25 | 0.418 | 31.0 | –", "0.45 | 1.153 | 40.9 | –", "0.65 | 2.0 | 42.9 | –", "0.9 | 3.052 | 40.6 | –", "1.4 | 4.792 | 29.3 | –", "2.2 | 6.391 | 12.4 | 0.62", "apart | 7.573 | – | 0.74"]}, "notes_on_the_results": {"doubts": ["From either of two starts, a single point for PBEsol's value kept under half the moments of the state that it repeats, so it may be another magnetic state's.", "From either of two starts, a single point for RPBE's value kept under half the moments of the state that it repeats, so it may be another magnetic state's.", "r²SCAN gave the host's atoms at the faces moments of up to 0.74 μB, though the crystal isn't a magnet. It tends to overstate metals' magnetism."]}, "run_times": ["r²SCAN relaxation of the crystal, in VASP (1 atoms): 178 s on 16 vCPUs (AMD EPYC).", "a search of cuts and their faces on the learned potential PET-MAD (10 atoms): 68 s on 16 vCPUs (Intel Xeon).", "r²SCAN relaxation of a slab, in VASP (10 atoms): 504 s on 16 vCPUs (AMD EPYC).", "r²SCAN trial of moments, in VASP (10 atoms): 2,384 s on 16 vCPUs (AMD EPYC).", "r²SCAN relaxation of a slab, from a shake, in VASP (10 atoms): 1,091 s on 16 vCPUs (AMD EPYC).", "a search of faces in a wider cell on the learned potential PET-MAD (40 atoms): 252 s on 16 vCPUs (Intel Xeon).", "r²SCAN relaxation of a slab, in VASP, 3 runs (40 atoms): 1,081 to 4,405 s each on 32 vCPUs (AMD EPYC).", "r²SCAN trial of moments, in VASP, 3 runs (40 atoms): 3,036 to 6,161 s each on 32 vCPUs (AMD EPYC).", "r²SCAN relaxation of a slab, from a shake, in VASP (40 atoms): 6,433 s on 32 vCPUs (AMD EPYC).", "a search of a guest's sites on the learned potential PET-MAD (40 atoms): 99 s on 16 vCPUs (AMD EPYC).", "r²SCAN single point of the closed cell, in VASP, 3 runs (40 atoms): 1,000 to 1,833 s each on 32 vCPUs (AMD EPYC).", "r²SCAN single point of a slab, in VASP, 4 runs (40 atoms): 3,921 to 8,955 s each on 32 vCPUs (AMD EPYC, Intel Xeon).", "r²SCAN single point of a partly opened cut, in VASP, 12 runs (40 atoms): 1,356 to 9,601 s each on 32 vCPUs (AMD EPYC, Intel Xeon).", "PBEsol relaxation of the crystal, in VASP (1 atoms): 78 s on 16 vCPUs (AMD EPYC).", "PBEsol single point of the closed cell, in VASP, 2 runs (40 atoms): 855 to 1,321 s each on 32 vCPUs (AMD EPYC, Intel Xeon).", "PBEsol single point of a slab, in VASP, 6 runs (40 atoms): 1,470 to 5,621 s each on 32 vCPUs (AMD EPYC, Intel Xeon).", "PBEsol single point of a partly opened cut, in VASP, 2 runs (40 atoms): 907 to 1,278 s each on 32 vCPUs (AMD EPYC, Intel Xeon).", "RPBE relaxation of the crystal, in VASP (1 atoms): 36 s on 16 vCPUs (AMD EPYC).", "RPBE single point of the closed cell, in VASP, 2 runs (40 atoms): 942 to 997 s each on 32 vCPUs (AMD EPYC, Intel Xeon).", "RPBE single point of a slab, in VASP, 6 runs (40 atoms): 1,734 to 7,830 s each on 32 vCPUs (AMD EPYC, Intel Xeon).", "RPBE single point of a partly opened cut, in VASP, 2 runs (40 atoms): 847 to 1,753 s each on 32 vCPUs (AMD EPYC).", "r²SCAN+rVV10 single point of the closed cell, in VASP, 2 runs (40 atoms): 1,224 to 1,542 s each on 32 vCPUs (AMD EPYC).", "r²SCAN+rVV10 single point of a slab, in VASP, 4 runs (40 atoms): 1,966 to 3,972 s each on 32 vCPUs (AMD EPYC).", "r²SCAN+rVV10 single point of a partly opened cut, in VASP, 2 runs (40 atoms): 1,623 to 1,949 s each on 32 vCPUs (AMD EPYC).", "r²SCAN relaxation of the crystal with its guest, in VASP (40 atoms): 2,797 s on 32 vCPUs (AMD EPYC)."]}